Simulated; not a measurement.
{"material": "I4₁/a NbO₂(100) on R-3m RbSmO₂(0001)", "family": "junctions of semiconductors and insulators", "design": {"substrate": "RbSmO2", "film": "NbO2", "fit": 1}, "method": "One abrupt interface between two stoichiometric slabs in vacuum, at 0 K, with the film strained to the substrate. Indices are on the axes of each space group's standard setting. Each crystal was relaxed beforehand in r²SCAN+rVV10 in VASP. The learned potential PET-MAD ranked its faces and endings, and with D3 chose the arrangement, and but for magnetic metals and some other magnets set the film's thinning and inner displacements and each slab's far face, which DFT holds as they are. r²SCAN+rVV10 in our DFT code (PAW, 480 eV, dipole correction) relaxed up to 6 Å on each side of the interface, and the same atoms of each slab alone, for up to three pairs of endings. The values are those of the pair with the highest work of separation less the cost of its two cuts, which is the potential's less what the bare slabs gain in DFT. Band edges are those of the unstrained bulk crystals in HSE06, plus any spin–orbit shift from r²SCAN in VASP, lined up by the atoms' potentials in each slab's middle, and followed to the interface along any field there.", "check_against_measurements": {"summary": "The valence offsets were compared with published measurements on 103 pairs, whatever face was measured, and the conduction offsets on 40, many of them derived from measured gaps. They were 0.91 and 0.93 eV off (root mean square). Half of the valence offsets were within 0.38 eV, but 19 missed by over 1 eV, and the worst by 3.9 eV. Sorted afterwards, those with a face that is said to be made neutral by a partly filled plane, or with a warning of a field, did no better than predicting no change, and those with a gap of over 6 eV were about 1.2 eV off. The work and the dipole are unchecked. About a fifth of the library was added after this comparison: most of its magnets, ordered alloys and semimetals, every crystal of over 24 atoms, and those with Pr, Nd or a noble gas.", "properties": {"valence offset": {"bar": "missed, with a mean error in a change of 0.92 eV, against a bar of 0.35 and 1.76 for predicting no change", "least_change_taken_as_resolved": "0.95 eV"}, "conduction offset": {"bar": "missed, with a mean error in a change of 0.70 eV, against a bar of 0.35 and 1.42 for predicting no change", "least_change_taken_as_resolved": "0.95 eV"}}}, "known_limit": "Where our DFT code holds a lanthanide's 4f shell in the core, it uses pslibrary's PAW files with an added f projector. That projector was set by agreement with VASP, so a repeat in VASP isn't wholly independent. Our DFT code often warns that a k-mesh, which is shifted off Γ, lacks the crystal's symmetry. For 107 bulk crystals with that warning, the HSE06 gaps were within 0.1 eV of VASP's. Its effect on the slabs is untested.", "warnings": ["The 4f electrons of Sm are held in the core, as for a trivalent atom, by pslibrary's PAW files with an added f projector that was set by agreement with VASP.", "Only those faces of NbO₂ that have small cells were tried, so it may have one of lower energy.", "Nothing tests how far the two crystals would react in time, or whether this interface could be grown. Other faces, endings or oxygen contents can give very different values."], "caution": "Some of these results are doubtful; see the notes after them.", "substrate": {"formula": "RbSmO2", "space_group": "R-3m", "lattice_lengths_A": [3.572, 3.572, 19.51], "face": "(0001)", "cells_in_the_ending": 2, "outer_planes_before_relaxing": "Rb, O₂ at 2.1 Å", "on_the_relaxed_bare_face": "each element's outermost atom lies at a depth of 0.0 Å for Rb, 1.7 Å for O and 2.9 Å for Sm", "hse06_gap_eV": 4.88, "r2scan_rvv10_gap_without_spin_orbit_coupling_eV": 3.89, "spin_orbit_coupling_included": true, "bare_ionisation_energy_eV": 2.38, "bare_electron_affinity_eV": -2.51}, "film": {"formula": "NbO2", "space_group": "I4_1/a", "lattice_lengths_A": [13.685, 13.685, 5.986], "face": "(100)", "cells_in_the_ending": 1, "outer_planes_before_relaxing": "O₄, Nb₈O₈ at 1.5 Å, O₄ at 3.0 Å", "on_the_relaxed_bare_face": "each element's outermost atom lies at a depth of 0.0 Å for O and 1.1 Å for Nb", "note": "The lattice lengths are the unstrained crystal's, and the bare levels the strained film's.", "hse06_gap_eV": 1.52, "r2scan_rvv10_gap_without_spin_orbit_coupling_eV": 0.72, "spin_orbit_coupling_included": true, "bare_ionisation_energy_eV": 4.81, "bare_electron_affinity_eV": 3.29}, "fit": "1 cell of NbO₂(100) on 8 of RbSmO₂(0001), with [001] along [1-100], in 88.4 Å² and 288 atoms; the film is strained by +4.4% and +3.4% in the plane and −2.8% along its normal", "values": {"valence_offset_eV": -0.38, "conduction_offset_eV": -3.75, "work_of_separation_J_per_m2": 0.35, "shortest_distance_across_A": 3.06, "interface_dipole_eV": 2.05, "alignment": "staggered (type II), with the lower conduction edge in NbO₂ and the higher valence edge in RbSmO₂"}, "standard_errors": {}, "definitions": {"valence_offset_eV": "The film's valence edge less the substrate's.", "conduction_offset_eV": "The film's conduction edge less the substrate's.", "work_of_separation_J_per_m2": "The energy to part the interface into two relaxed slabs, with the film still strained.", "shortest_distance_across_A": "The shortest distance between an atom of the substrate and one of the film.", "interface_dipole_eV": "How far joining raises the film's levels against the substrate's, from where a common vacuum level puts them."}, "search": ["the learned potential PET-MAD, with D3's dispersion, relaxed 32 placings of 2 pairs of endings, and has a work of separation of 0.46 J/m² for this one", "RbSmO₂(0001) is made neutral by a partly filled outer plane, and ends, before relaxing and in 2 cells of its face, in Rb, O₂ at 2.1 Å", "NbO₂ ends, before relaxing and in one cell of its face, in O₄, Nb₈O₈ at 1.5 Å, O₄ at 3.0 Å", "the potential has no spin, and was given Y in place of Sm"], "other_endings": ["in the same DFT with NbO₂ ending in another arrangement of the same planes, which ranks 0.03 J/m² behind: valence offset −0.46 eV, conduction offset −3.82 eV, dipole +2.05 eV and work of separation 0.35 J/m², with a bare ionisation energy of 4.89 eV for NbO₂ and O–Rb nearest across (its joined cell's furthest atom, of Nb, moved 0.35 Å; less sure, for states deep in a bare slab's gap)"], "bonding": "shortest distance across 3.06 Å (O–Rb, the film's atom first); contacts within 1.17 times their covalent radii and 0.7 Å of both atoms' shortest: O–Rb 12.4 per nm² at 3.06–3.26 Å, Nb–Rb 1.1 per nm² at 3.72 Å", "structure": {"cell_A": [[-5.358, -3.093, 0.0], [7.144, -12.374, 0.0], [0.0, 0.0, 60.48]], "symbols": "Rb O O Sm Sm O O Rb Rb O O Sm Sm O O Rb Rb O O Sm Sm O O Rb Rb O O Sm Sm O O Rb Rb O O Sm Sm O O Rb Rb O O Sm Sm O O Rb Rb O O Sm Sm O O Rb Rb O O Sm Sm O O Rb Rb O O Sm Sm O O Rb Rb O O Sm Sm O O Rb Rb O O Sm Sm O O Rb Rb O O Sm Sm O O Rb O O O O Nb Nb O O Nb Nb O O Nb Nb O O O O Nb Nb O O O O O O O O Nb Nb O O O O Nb Nb O O Nb Nb O O Nb Nb O O O O O O O O Nb Nb O O Nb Nb O O Nb Nb O O O O Nb Nb O O O O O O O O Nb Nb O O O O Nb Nb O O Nb Nb O O Nb Nb O O O O O O O O Nb Nb Nb Nb O O O O Nb Nb O O O O Nb Nb O O O O O O O O Nb Nb O O O O Nb Nb O O Nb Nb O O Nb Nb O O O O O O O O Nb Nb O O Nb Nb O O Nb Nb O O O O Nb Nb O O O O O O O O Nb Nb O O O O Nb Nb O O Nb Nb O O Nb Nb O O O O", "substrate_atoms": 96, "positions_from_the_learned_potential_A": [[1.66, -9.36, 6.82], [0.04, -10.29, 8.75], [3.5, -10.35, 8.63], [3.58, -8.24, 9.71], [1.77, -11.35, 9.84], [1.81, -9.27, 10.93], [5.32, -9.3, 10.88], [3.57, -10.31, 12.96], [0.0, -10.31, 12.96], [1.79, -11.34, 15.04], [3.57, -8.25, 15.04], [5.36, -9.28, 16.22], [1.79, -9.28, 16.22], [3.57, -10.31, 17.39], [-0.0, -10.31, 17.39], [3.57, -8.25, 19.47], [1.79, -11.34, 19.47], [1.77, -9.29, 21.43], [0.03, -12.35, 21.47], [-0.02, -10.32, 22.7], [3.58, -10.3, 22.57], [3.53, -8.27, 23.63], [1.84, -11.31, 23.71], [1.92, -9.26, 25.66], [-0.13, -6.27, 6.82], [-1.74, -7.19, 8.75], [1.71, -7.26, 8.63], [1.8, -5.15, 9.71], [-0.02, -8.26, 9.84], [0.02, -6.17, 10.93], [3.53, -6.21, 10.88], [1.79, -7.22, 12.96], [-1.79, -7.22, 12.96], [0.0, -8.25, 15.04], [1.79, -5.16, 15.04], [3.57, -6.19, 16.22], [0.0, -6.19, 16.22], [1.79, -7.22, 17.39], [-1.79, -7.22, 17.39], [1.79, -5.16, 19.47], [0.0, -8.25, 19.47], [-0.02, -6.2, 21.43], [-1.76, -9.26, 21.48], [-1.8, -7.23, 22.7], [1.8, -7.21, 22.58], [1.74, -5.18, 23.63], [0.06, -8.21, 23.73], [0.08, -6.09, 25.65], [-1.92, -3.17, 6.82], [-3.53, -4.1, 8.75], [-0.08, -4.17, 8.63], [0.01, -2.06, 9.71], [-1.81, -5.17, 9.84], [-1.76, -3.08, 10.93], [1.74, -3.12, 10.88], [0.0, -4.12, 12.96], [-3.57, -4.12, 12.96], [-1.79, -5.16, 15.04], [0.0, -2.06, 15.04], [1.79, -3.09, 16.22], [-1.79, -3.09, 16.22], [-0.0, -4.12, 17.39], [-3.57, -4.12, 17.39], [0.0, -2.06, 19.47], [-1.79, -5.16, 19.47], [-1.81, -3.1, 21.42], [-3.55, -6.17, 21.47], [-3.6, -4.14, 22.69], [0.02, -4.12, 22.57], [-0.05, -2.09, 23.62], [-1.73, -5.12, 23.72], [-1.7, -3.08, 25.6], [3.44, -12.45, 6.82], [1.83, -13.38, 8.75], [5.28, -13.45, 8.63], [5.37, -11.34, 9.71], [3.55, -14.45, 9.84], [3.59, -12.36, 10.93], [7.1, -12.4, 10.88], [5.36, -13.4, 12.96], [1.79, -13.4, 12.96], [3.57, -14.44, 15.04], [5.36, -11.34, 15.04], [7.14, -12.37, 16.22], [3.57, -12.37, 16.22], [5.36, -13.4, 17.39], [1.79, -13.4, 17.39], [5.36, -11.34, 19.47], [3.57, -14.44, 19.47], [3.55, -12.39, 21.42], [1.81, -15.45, 21.47], [1.76, -13.42, 22.69], [5.36, -13.4, 22.57], [5.31, -11.37, 23.62], [3.63, -14.4, 23.72], [3.62, -12.29, 25.62], [-0.24, -8.49, 53.66], [-3.81, -2.3, 53.65], [2.43, -6.95, 53.62], [-1.12, -0.75, 53.62], [-2.25, -5.54, 52.24], [1.8, -11.45, 52.25], [-1.35, -3.38, 52.51], [-0.53, -11.16, 52.51], [-1.45, -9.48, 52.53], [-2.35, -1.75, 52.53], [0.88, -13.58, 52.49], [0.03, -5.82, 52.49], [0.95, -7.5, 52.53], [1.88, -15.22, 52.54], [3.67, -12.05, 52.66], [-2.67, -7.47, 52.65], [-4.12, -4.93, 52.66], [2.2, -9.54, 52.67], [4.05, -10.14, 52.12], [0.85, -3.74, 52.12], [2.45, -6.93, 51.1], [-1.15, -0.75, 51.1], [-0.25, -8.49, 51.11], [-3.8, -2.29, 51.1], [-1.81, -5.15, 50.47], [1.23, -11.64, 50.48], [0.55, -3.81, 50.29], [4.25, -9.92, 50.29], [6.19, -12.88, 49.14], [2.15, -6.98, 49.13], [1.83, -9.01, 49.11], [-4.4, -4.36, 49.1], [1.18, -14.01, 49.09], [0.27, -6.29, 49.09], [-3.2, -6.1, 49.19], [2.75, -10.92, 49.19], [3.79, -12.55, 49.13], [-2.3, -7.82, 49.13], [-0.95, -4.3, 48.95], [0.07, -11.96, 48.95], [-0.93, -10.37, 49.07], [-1.83, -2.63, 49.07], [-0.14, -8.27, 48.97], [3.1, -14.64, 48.97], [0.61, -3.82, 47.79], [4.22, -9.98, 47.79], [-1.91, -5.29, 47.59], [1.4, -11.62, 47.59], [-1.27, -0.79, 47.22], [2.55, -6.84, 47.22], [-3.8, -2.25, 47.02], [-0.27, -8.47, 47.02], [4.02, -10.15, 45.88], [0.88, -3.73, 45.89], [-0.54, -11.09, 45.73], [-1.41, -3.34, 45.74], [-2.25, -1.65, 45.71], [-1.57, -9.5, 45.71], [0.15, -5.88, 45.76], [0.9, -13.69, 45.76], [1.74, -15.38, 45.75], [1.18, -7.47, 45.75], [-2.58, -7.48, 45.74], [3.65, -12.14, 45.74], [2.09, -9.43, 45.75], [-4.14, -4.78, 45.76], [-2.23, -5.48, 45.65], [1.75, -11.45, 45.65], [-3.81, -2.26, 44.43], [-0.27, -8.46, 44.43], [-1.2, -0.77, 44.24], [2.5, -6.86, 44.24], [4.27, -9.96, 43.91], [0.57, -3.85, 43.92], [1.52, -11.55, 43.73], [-2.03, -5.36, 43.73], [-0.06, -8.33, 42.51], [-4.03, -2.36, 42.51], [-4.39, -4.38, 42.4], [1.86, -9.03, 42.39], [0.28, -6.33, 42.41], [1.21, -14.04, 42.42], [3.1, -10.81, 42.4], [-3.47, -6.35, 42.4], [-2.44, -7.93, 42.4], [3.95, -12.5, 42.4], [-0.04, -12.16, 42.45], [-0.72, -4.31, 42.45], [-1.75, -2.73, 42.42], [-0.88, -10.48, 42.42], [-0.95, -0.56, 42.28], [2.18, -6.98, 42.28], [1.5, -11.56, 41.14], [-2.03, -5.34, 41.14], [4.34, -9.93, 40.94], [0.51, -3.89, 40.94], [-0.38, -8.52, 40.57], [-3.7, -2.2, 40.57], [2.45, -6.89, 40.37], [-1.16, -0.74, 40.37], [-2.23, -5.51, 39.23], [1.77, -11.46, 39.23], [-1.36, -9.38, 39.06], [-2.47, -1.77, 39.06], [-1.44, -3.35, 39.08], [-0.51, -11.07, 39.09], [1.04, -13.62, 39.11], [0.01, -5.95, 39.11], [0.85, -7.65, 39.1], [2.07, -15.2, 39.1], [3.68, -12.12, 39.09], [-2.6, -7.5, 39.09], [-4.16, -4.79, 39.1], [2.11, -9.42, 39.11], [4.02, -10.12, 39.0], [0.86, -3.72, 39.0], [2.44, -6.9, 37.78], [-1.16, -0.73, 37.78], [-0.31, -8.51, 37.59], [-3.75, -2.22, 37.59], [-1.98, -5.32, 37.26], [1.46, -11.58, 37.26], [0.63, -3.82, 37.08], [4.22, -10.0, 37.08], [-0.96, -0.6, 35.86], [2.22, -7.0, 35.86], [1.86, -9.02, 35.75], [-4.4, -4.39, 35.74], [1.17, -14.06, 35.76], [0.32, -6.31, 35.77], [-3.15, -6.17, 35.75], [2.78, -10.99, 35.75], [3.81, -12.57, 35.74], [-2.3, -7.86, 35.74], [-0.94, -4.43, 35.79], [0.18, -12.04, 35.8], [-0.86, -10.47, 35.77], [-1.78, -2.74, 35.77], [-0.06, -8.29, 35.63], [3.07, -14.72, 35.63], [0.61, -3.82, 34.49], [4.22, -9.98, 34.49], [-1.91, -5.29, 34.29], [1.4, -11.62, 34.28], [-1.27, -0.79, 33.92], [2.55, -6.84, 33.91], [-3.8, -2.25, 33.72], [-0.27, -8.47, 33.72], [4.09, -10.19, 32.52], [0.85, -3.82, 32.55], [-0.46, -11.19, 32.45], [-1.36, -3.45, 32.43], [-2.24, -1.77, 32.56], [-1.46, -9.6, 32.56], [0.17, -5.9, 32.36], [0.9, -13.73, 32.37], [1.79, -15.45, 32.32], [1.22, -7.54, 32.33], [-2.59, -7.55, 32.4], [3.69, -12.18, 32.43], [2.1, -9.45, 32.4], [-4.15, -4.82, 32.4], [-2.24, -5.57, 32.38], [1.8, -11.5, 32.36], [-3.74, -2.27, 31.23], [-0.3, -8.53, 31.22], [-1.37, -0.93, 31.04], [2.74, -6.84, 31.03], [4.26, -9.89, 30.41], [0.61, -3.78, 30.38], [1.43, -11.55, 30.4], [-2.05, -5.34, 30.39], [-0.16, -8.28, 29.39], [-4.04, -2.35, 29.39], [-4.41, -4.28, 28.85], [1.68, -8.81, 28.75], [0.25, -6.36, 28.82], [1.27, -14.07, 28.83], [3.02, -10.98, 29.19], [-3.33, -6.25, 28.87], [-2.31, -7.93, 28.98], [3.93, -12.64, 29.08], [0.04, -12.04, 28.9], [-0.84, -4.32, 29.09], [-1.86, -2.68, 28.98], [-0.88, -10.35, 28.94], [6.21, -12.91, 29.26], [2.14, -6.93, 29.26], [1.56, -11.46, 27.9], [-2.05, -5.29, 27.84], [4.14, -9.97, 27.89], [0.57, -3.78, 27.82]], "relaxed_positions_A": [[1.66, -9.36, 6.82], [0.04, -10.29, 8.75], [3.5, -10.35, 8.63], [3.58, -8.24, 9.71], [1.77, -11.35, 9.84], [1.81, -9.27, 10.93], [5.32, -9.3, 10.88], [3.57, -10.31, 12.96], [0.0, -10.31, 12.96], [1.79, -11.34, 15.04], [3.57, -8.25, 15.04], [5.36, -9.28, 16.22], [1.79, -9.28, 16.22], [3.57, -10.31, 17.39], [0.0, -10.31, 17.39], [3.57, -8.25, 19.47], [1.79, -11.34, 19.47], [1.75, -9.3, 21.49], [0.05, -12.35, 21.56], [-0.01, -10.32, 22.82], [3.58, -10.31, 22.63], [3.51, -8.29, 23.78], [1.87, -11.3, 23.89], [1.95, -9.29, 25.77], [-0.13, -6.27, 6.82], [-1.74, -7.19, 8.75], [1.71, -7.26, 8.63], [1.8, -5.15, 9.71], [-0.02, -8.26, 9.84], [0.02, -6.17, 10.93], [3.53, -6.21, 10.88], [1.79, -7.22, 12.96], [-1.79, -7.22, 12.96], [0.0, -8.25, 15.04], [1.79, -5.16, 15.04], [3.57, -6.19, 16.22], [0.0, -6.19, 16.22], [1.79, -7.22, 17.39], [-1.79, -7.22, 17.39], [1.79, -5.16, 19.47], [0.0, -8.25, 19.47], [-0.03, -6.22, 21.49], [-1.74, -9.26, 21.57], [-1.8, -7.23, 22.81], [1.79, -7.22, 22.65], [1.72, -5.19, 23.77], [0.08, -8.21, 23.92], [0.1, -6.09, 25.72], [-1.92, -3.17, 6.82], [-3.53, -4.1, 8.75], [-0.08, -4.17, 8.63], [0.01, -2.06, 9.71], [-1.81, -5.17, 9.84], [-1.76, -3.08, 10.93], [1.74, -3.12, 10.88], [0.0, -4.12, 12.96], [-3.57, -4.12, 12.96], [-1.79, -5.16, 15.04], [0.0, -2.06, 15.04], [1.79, -3.09, 16.22], [-1.79, -3.09, 16.22], [0.0, -4.12, 17.39], [-3.57, -4.12, 17.39], [0.0, -2.06, 19.47], [-1.79, -5.16, 19.47], [-1.82, -3.11, 21.49], [-3.53, -6.16, 21.56], [-3.59, -4.14, 22.81], [0.01, -4.12, 22.62], [-0.06, -2.1, 23.78], [-1.7, -5.11, 23.89], [-1.65, -3.06, 25.71], [3.44, -12.45, 6.82], [1.83, -13.38, 8.75], [5.28, -13.45, 8.63], [5.37, -11.34, 9.71], [3.55, -14.45, 9.84], [3.59, -12.36, 10.93], [7.1, -12.4, 10.88], [5.36, -13.4, 12.96], [1.79, -13.4, 12.96], [3.57, -14.44, 15.04], [5.36, -11.34, 15.04], [7.14, -12.37, 16.22], [3.57, -12.37, 16.22], [5.36, -13.4, 17.39], [1.79, -13.4, 17.39], [5.36, -11.34, 19.47], [3.57, -14.44, 19.47], [3.54, -12.4, 21.49], [1.83, -15.45, 21.57], [1.77, -13.42, 22.82], [5.36, -13.4, 22.64], [5.3, -11.38, 23.78], [3.65, -14.4, 23.92], [3.67, -12.25, 25.78], [-0.23, -8.5, 53.66], [-3.8, -2.31, 53.66], [2.43, -6.96, 53.62], [-1.12, -0.76, 53.63], [-2.25, -5.55, 52.24], [1.8, -11.47, 52.25], [-1.35, -3.4, 52.51], [-0.53, -11.17, 52.52], [-1.44, -9.49, 52.54], [-2.35, -1.76, 52.53], [0.88, -13.59, 52.49], [0.03, -5.83, 52.49], [0.95, -7.51, 52.54], [1.88, -15.23, 52.54], [3.68, -12.07, 52.66], [-2.66, -7.48, 52.66], [-4.12, -4.94, 52.66], [2.2, -9.55, 52.68], [4.05, -10.15, 52.12], [0.85, -3.75, 52.12], [2.45, -6.94, 51.11], [-1.15, -0.76, 51.11], [-0.25, -8.5, 51.11], [-3.8, -2.3, 51.11], [-1.81, -5.16, 50.47], [1.24, -11.65, 50.48], [0.55, -3.82, 50.29], [4.25, -9.93, 50.29], [6.2, -12.9, 49.14], [2.15, -6.99, 49.14], [1.83, -9.02, 49.11], [-4.4, -4.37, 49.11], [1.18, -14.02, 49.1], [0.27, -6.3, 49.1], [-3.19, -6.12, 49.19], [2.75, -10.93, 49.19], [3.79, -12.56, 49.13], [-2.3, -7.83, 49.13], [-0.95, -4.31, 48.95], [0.07, -11.97, 48.95], [-0.93, -10.38, 49.08], [-1.83, -2.64, 49.07], [-0.14, -8.28, 48.97], [3.1, -14.65, 48.97], [0.61, -3.83, 47.79], [4.23, -9.99, 47.79], [-1.9, -5.3, 47.6], [1.41, -11.63, 47.59], [-1.27, -0.8, 47.22], [2.55, -6.85, 47.22], [-3.8, -2.27, 47.03], [-0.27, -8.49, 47.02], [4.03, -10.16, 45.89], [0.88, -3.74, 45.89], [-0.54, -11.1, 45.74], [-1.4, -3.35, 45.74], [-2.25, -1.66, 45.72], [-1.57, -9.52, 45.72], [0.15, -5.89, 45.76], [0.9, -13.7, 45.76], [1.74, -15.39, 45.76], [1.18, -7.48, 45.75], [-2.57, -7.49, 45.74], [3.65, -12.16, 45.74], [2.09, -9.44, 45.76], [-4.14, -4.79, 45.76], [-2.23, -5.49, 45.65], [1.75, -11.46, 45.65], [-3.81, -2.27, 44.43], [-0.26, -8.47, 44.43], [-1.2, -0.78, 44.25], [2.5, -6.88, 44.25], [4.27, -9.97, 43.91], [0.57, -3.86, 43.92], [1.52, -11.56, 43.73], [-2.03, -5.37, 43.73], [-0.06, -8.34, 42.52], [-4.03, -2.37, 42.52], [-4.38, -4.39, 42.4], [1.86, -9.04, 42.4], [0.28, -6.34, 42.42], [1.21, -14.05, 42.42], [3.11, -10.82, 42.4], [-3.47, -6.36, 42.41], [-2.44, -7.94, 42.4], [3.95, -12.52, 42.4], [-0.04, -12.17, 42.45], [-0.71, -4.32, 42.45], [-1.75, -2.74, 42.42], [-0.88, -10.49, 42.42], [-0.95, -0.57, 42.28], [2.18, -6.99, 42.28], [1.5, -11.57, 41.14], [-2.02, -5.35, 41.14], [4.35, -9.94, 40.94], [0.51, -3.9, 40.94], [-0.38, -8.53, 40.57], [-3.7, -2.21, 40.57], [2.46, -6.91, 40.38], [-1.16, -0.75, 40.37], [-2.23, -5.52, 39.24], [1.78, -11.48, 39.24], [-1.35, -9.39, 39.07], [-2.46, -1.78, 39.07], [-1.43, -3.36, 39.09], [-0.51, -11.08, 39.09], [1.04, -13.63, 39.11], [0.01, -5.96, 39.11], [0.85, -7.66, 39.11], [2.07, -15.21, 39.1], [3.68, -12.13, 39.09], [-2.6, -7.52, 39.09], [-4.16, -4.8, 39.11], [2.11, -9.43, 39.11], [4.02, -10.13, 39.0], [0.86, -3.73, 39.0], [2.44, -6.91, 37.78], [-1.16, -0.74, 37.78], [-0.31, -8.52, 37.6], [-3.75, -2.24, 37.6], [-1.98, -5.33, 37.26], [1.46, -11.59, 37.27], [0.63, -3.83, 37.08], [4.22, -10.01, 37.08], [-0.95, -0.61, 35.87], [2.22, -7.01, 35.86], [1.87, -9.03, 35.75], [-4.39, -4.4, 35.75], [1.17, -14.07, 35.77], [0.32, -6.32, 35.77], [-3.14, -6.18, 35.75], [2.78, -11.0, 35.76], [3.81, -12.58, 35.75], [-2.3, -7.88, 35.75], [-0.93, -4.44, 35.8], [0.18, -12.05, 35.8], [-0.86, -10.48, 35.77], [-1.78, -2.75, 35.77], [-0.06, -8.3, 35.63], [3.08, -14.73, 35.63], [0.61, -3.83, 34.49], [4.23, -9.99, 34.49], [-1.9, -5.3, 34.29], [1.41, -11.63, 34.29], [-1.27, -0.8, 33.92], [2.55, -6.85, 33.92], [-3.8, -2.27, 33.72], [-0.27, -8.49, 33.72], [4.03, -10.14, 32.44], [0.79, -3.74, 32.54], [-0.57, -11.04, 32.41], [-1.42, -3.32, 32.36], [-2.3, -1.58, 32.41], [-1.58, -9.48, 32.45], [0.11, -5.88, 32.4], [0.9, -13.66, 32.42], [1.73, -15.33, 32.54], [1.17, -7.48, 32.54], [-2.63, -7.51, 32.37], [3.71, -12.22, 32.4], [2.06, -9.36, 32.42], [-4.19, -4.8, 32.43], [-2.29, -5.5, 32.38], [1.78, -11.41, 32.32], [-3.89, -2.34, 31.14], [-0.27, -8.41, 31.12], [-1.08, -0.74, 30.99], [2.45, -6.85, 30.98], [4.36, -9.87, 30.39], [0.66, -3.82, 30.39], [1.38, -11.54, 30.37], [-2.02, -5.37, 30.39], [-0.14, -8.33, 29.29], [-4.0, -2.36, 29.27], [-4.32, -4.4, 28.94], [1.76, -8.88, 28.84], [0.34, -6.42, 28.8], [1.26, -14.05, 28.89], [3.02, -10.96, 29.35], [-3.29, -6.23, 28.84], [-2.27, -8.02, 28.88], [3.94, -12.6, 29.11], [0.08, -12.09, 28.79], [-0.79, -4.34, 29.1], [-1.78, -2.69, 28.95], [-0.93, -10.33, 28.86], [6.29, -12.92, 29.1], [2.28, -6.93, 29.13], [1.58, -11.49, 27.87], [-1.96, -5.32, 27.85], [4.16, -10.0, 27.86], [0.6, -3.83, 27.83]], "largest_force_eV_per_A": 0.395}, "notes_on_the_results": {"warnings": ["Alone, the slab of RbSmO₂ has states deep in its gap, as a face that isn't fully reconstructed does. Its bare levels, the dipole and the work may therefore be far from a real surface's, and so may the line-up where the crystals hardly bond.", "The slab of NbO₂ carries a field, by which its levels are put 0.12 eV higher at the interface than in its middle. The values are less sure for that.", "Alone, the slab of NbO₂ has states deep in its gap, as a face that isn't fully reconstructed does. Its bare levels, the dipole and the work may therefore be far from a real surface's, and so may the line-up where the crystals hardly bond.", "Relaxation hadn't settled in the joined cell (0.40 eV/Å)."]}, "run_times": ["structure search with the learned potential PET-MAD and D3 (288 atoms): 1,356 s on 16 vCPUs (AMD EPYC).", "r²SCAN+rVV10 potentials and edges of a bulk crystal in our DFT code, 2 runs (4 to 48 atoms): 6 to 22 s each on 16 vCPUs (AMD EPYC, Intel Xeon).", "HSE06 band edges of a bulk crystal in our DFT code (4 atoms): 40 s on 16 vCPUs (AMD EPYC).", "HSE06 band edges of a bulk crystal in our DFT code (48 atoms): 22 s on 60 vCPUs (AMD EPYC).", "r²SCAN+rVV10 relaxation of a slab in our DFT code, 5 runs (288 atoms): 3,641 to 4,252 s each on 60 vCPUs (Intel Xeon).", "r²SCAN+rVV10 single point of a slab in our DFT code, 2 runs (288 atoms): 706 to 796 s each on 60 vCPUs (Intel Xeon).", "r²SCAN+rVV10 relaxation of a slab in our DFT code, 4 runs (96 to 192 atoms): 154 to 2,338 s each on 16 vCPUs (AMD EPYC, Intel Xeon).", "r²SCAN+rVV10 single point of a slab in our DFT code, 3 runs (96 to 192 atoms): 54 to 505 s each on 16 vCPUs (AMD EPYC, Intel Xeon)."]}